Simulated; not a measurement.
{"title": "Diffusion of Ar through WC, as an interstitial", "series": ["Ar in conducting carbides, between the sites", "Light impurities in WC, between the sites"], "method": "Plane-wave PAW DFT in VASP 6.6.1, in a neutral periodic cell of the ideal crystal, of fixed size, with no spin–orbit coupling. The supercells have no spin, though PBEsol tested the guest's main structures for a moment. The learned potentials PET-OMat-S 1.0 and PET-MAD-S 1.6 proposed structures and shaped the optimiser's steps, and give none of the values. r²SCAN relaxed them with quicker settings: a coarse 2×2×2 k-mesh, a smearing of 0.2 eV, a cutoff of 400 eV, and softer PAW datasets, some with fewer semicore shells. Those also gave the guest's force constants, by central differences with the host held still. Its final energies are single points at 500 eV, with the recommended or harder datasets, on a 5×5×5 mesh in the coarse mesh's density (Harris's energy), extrapolated from a smearing of 0.1 eV to none. For those each structure was given any symmetry that it had within 0.1 Å, and stretched to those datasets' lattice, which was relaxed at 800 eV. r²SCAN+rVV10, PBEsol and RPBE gave single points at those structures on the coarse mesh, stretched to each one's own lattice (for r²SCAN+rVV10 only to first order, by the pressure), and take r²SCAN's correction for the mesh and its force constants. Each relaxed its own gases and elements.", "search": "Between them the potentials found 20 forms and tried 167 paths. r²SCAN's runs on those that could matter numbered 44 for single points, 5 for relaxations and 2 for searches for saddles. Each new saddle that converged was followed down to its ends. Twenty random cases were searched again, harder and from another seed but with the same potentials. They gave no path that was over 0.02 eV (1%) lower. The guest may push out a host atom that stays near, but the crystal has no other defect. In a real film, grain boundaries are often much faster than the lattice.", "definitions": "A migration barrier is the highest saddle of the lowest path found on which the guest can travel without end in those directions, over its lowest form. Directions are on the conventional cell's three axes. The diffusivity is a lone interstitial's, from harmonic transition-state theory for each hop found, summed over the crystal's network of them. It counts only the guest's own vibrations, and leaves out the host's, tunnelling, recrossing, expansion, melting and changes of phase. The theory fails where a barrier is under a few kT, and an error of 0.1 eV is 0.75 decades at 400 °C. The activation energy and D₀ are those of the tangent to ln D against 1/kT. The permeability is the interstitials' steady flux times a film's thickness, with 1 bar of each named gas on one side and no guest on the other. It assumes a dilute solution, surfaces in equilibrium with the gases, and that no compound of the guest forms, so under a reactive gas it's only a coefficient, to be scaled down to the guest's real activity. A relaxation volume is the defect's swelling of the crystal at a fixed shape: the rise in the cell's pressure times its volume, over the bulk modulus for an even scaling of the perfect crystal. A free crystal's can differ much where the crystal is anisotropic or its atoms shift under pressure, and a small one even in sign. The strain energy is roughly what the even swelling would release, and hasn't been taken off.", "known_errors": "We found no sound measurement for this sort of guest and host, so these values are unchecked. In tests, a still finer mesh moved barriers by up to 0.04 eV (3%) in eight cases, harder datasets at 600 eV by up to 0.01 eV (1%) in six, and a self-consistent density by as much in five. The fine mesh's own correction can be 0.2 eV (about 10%), so the path that the coarse one chose may not be quite the lowest. The cell's size wasn't tested. Relaxation volumes come from the coarse mesh, and were up to 12% off for five interstitials, and probably about 20% for copper's vacancy, though one doubtful test gave 50%. A hop that seemed to lie well under the highest had only one single point, which can miss its top.", "doubts": ["Some of these results are doubtful; see the notes after them."], "host": {"name": "WC", "structure": "WC type", "space_group": "P-6m2 (187)", "r²SCAN lattice constants, Å": [2.917, 2.917, 2.839], "r²SCAN bulk modulus, under a uniform stretch with no relaxation, GPa": 405, "supercell": "128 sites, about 11 Å or more from their images", "formation energy, eV per atom": {"r²SCAN": -0.21, "r²SCAN+rVV10": -0.21, "PBEsol": -0.23, "RPBE": -0.19}, "r²SCAN mean Bader charges, e": {"W": 1.43, "C": -1.43}}, "traps": "In r²SCAN, the C vacancy binds this guest by 7.90 eV. In r²SCAN, the W vacancy binds this guest by 9.01 eV. With vacancies in equilibrium, r²SCAN has at most about 10^-39 of the guests as interstitials at 400 °C. So a measured diffusivity would be that much lower, unless the guest moves faster with vacancies, which wasn't calculated. Such traps lower the effective diffusivity, but not the steady permeation by interstitials.", "values": {"migration barrier in all three dimensions, eV": {"static": {"r²SCAN": 2.97, "r²SCAN+rVV10": 2.98, "PBEsol": 3.11, "RPBE": 2.77}, "with zero-point energies": {"r²SCAN": 2.97, "r²SCAN+rVV10": 2.97, "PBEsol": 3.1, "RPBE": 2.76}}, "agreement": "r²SCAN, r²SCAN+rVV10, PBEsol and RPBE put the lowest static barrier from 2.77 to 3.11 eV, a spread of 11% of r²SCAN's value.", "diffusivity in the fastest direction": {"direction, in r²SCAN at 400 °C": "All lie within 0.2 decades.", "log₁₀ D, with D in m²/s": {"100 °C": {"r²SCAN": -46.9, "r²SCAN+rVV10": -47.0, "PBEsol": -48.4, "RPBE": -43.9}, "400 °C": {"r²SCAN": -29.1, "r²SCAN+rVV10": -29.1, "PBEsol": -29.6, "RPBE": -27.3}, "800 °C": {"r²SCAN": -20.8, "r²SCAN+rVV10": -20.8, "PBEsol": -21.0, "RPBE": -19.7}}, "activation energy at 400 °C, eV": {"r²SCAN": 2.96, "r²SCAN+rVV10": 2.97, "PBEsol": 3.11, "RPBE": 2.74}, "log₁₀ D₀ at 400 °C, with D₀ in m²/s": {"r²SCAN": -6.9, "r²SCAN+rVV10": -6.9, "PBEsol": -6.4, "RPBE": -6.8}}, "diffusivity in the slowest direction": {"direction, in r²SCAN at 400 °C": "All lie within 0.2 decades.", "log₁₀ D, with D in m²/s": {"100 °C": {"r²SCAN": -47.1, "r²SCAN+rVV10": -47.1, "PBEsol": -48.5, "RPBE": -44.0}, "400 °C": {"r²SCAN": -29.2, "r²SCAN+rVV10": -29.3, "PBEsol": -29.8, "RPBE": -27.4}, "800 °C": {"r²SCAN": -21.0, "r²SCAN+rVV10": -21.0, "PBEsol": -21.1, "RPBE": -19.8}}, "activation energy at 400 °C, eV": {"r²SCAN": 2.96, "r²SCAN+rVV10": 2.97, "PBEsol": 3.11, "RPBE": 2.74}, "log₁₀ D₀ at 400 °C, with D₀ in m²/s": {"r²SCAN": -7.0, "r²SCAN+rVV10": -7.0, "PBEsol": -6.5, "RPBE": -6.9}}, "log₁₀ of the permeability in the fastest direction, in atoms m⁻¹ s⁻¹": {"under Ar": {"100 °C": {"r²SCAN": -249.3, "r²SCAN+rVV10": -247.2, "PBEsol": -237.9, "RPBE": -246.4}, "400 °C": {"r²SCAN": -131.3, "r²SCAN+rVV10": -130.2, "PBEsol": -125.0, "RPBE": -129.7}, "800 °C": {"r²SCAN": -76.6, "r²SCAN+rVV10": -75.9, "PBEsol": -72.6, "RPBE": -75.6}}}}, "the lowest form, in r²SCAN": {"form": "The guest is on a site of C, 0.07 Å from its centre. Site with no atom of its own within 0.7 Å: C (2.8 Å from the guest). An atom of C (2.8 Å from the guest) lies off the sites, or shares one. An atom of C (2.8 Å from the guest) lies off the sites, or shares one.", "guest's nearest atoms' distances, Å": {"W": [2.36, 2.36, 2.39, 2.4, 2.4, 2.4], "C": [2.81, 2.81, 2.87, 2.91, 2.91, 2.96, 2.96, 2.96, 2.96]}, "guest's Bader charge, e": -0.41, "guest's Bader volume, Å³": 11.8, "quanta of the guest's vibrations, meV": [41, 43, 45], "relaxation volume, Å³": 18.1, "strain energy of the fixed cell, eV": 0.31, "atoms around the guest (x y z from it, Å)": "W -1.56 0.86 -1.56; W 1.56 0.86 -1.56; W 0.00 -1.82 -1.55; W -1.72 0.91 1.40; W 1.72 0.91 1.40; W 0.00 -1.92 1.43; C -0.65 -0.22 2.72; C 0.65 -0.22 2.72; C 0.00 -0.04 -2.87; C -1.48 2.50 -0.07; C 1.48 2.50 -0.07; C 2.96 -0.03 -0.08; C -2.96 -0.03 -0.08; C 1.45 -2.58 -0.06; C -1.45 -2.58 -0.06"}, "the highest saddle for travel in all three dimensions, in r²SCAN": {"on a hop in which": "the guest moves 2.07 Å and an atom of C moves 1.83 Å", "form": "The guest lies 1.42 Å from the nearest site, which is one of C. Site with no atom of its own within 0.7 Å: C (1.4 Å from the guest). An atom of C (2.2 Å from the guest) lies off the sites, or shares one.", "guest's nearest atoms' distances, Å": {"W": [2.1, 2.16, 2.35, 2.5, 2.67], "C": [2.18, 2.22, 2.25, 2.68]}, "guest's Bader charge, e": -0.36, "guest's Bader volume, Å³": 10.5, "quanta of the guest's vibrations across the path, meV": [56, 74], "relaxation volume, Å³": 19.6, "strain energy of the fixed cell, eV": 0.36, "atoms around the guest (x y z from it, Å)": "W 0.42 1.77 1.06; W -1.46 -1.30 0.92; C 1.98 0.62 -0.65; C -2.15 0.07 -0.58; C 0.29 -2.14 -0.64; W 1.85 -1.17 0.87; W 0.35 1.45 -2.01; W -1.24 -1.24 -2.02; C -1.22 0.60 2.31; W 1.77 -1.14 -2.00; C 1.78 0.59 2.31; C 0.26 -1.96 2.26; W -2.68 1.44 0.92; C 0.29 3.13 -0.56"}, "path": {"about": "These hops can be repeated without end, with any steps between forms that differ by under 0.35 Å, which are taken to have no barrier and aren't listed. Energies here are r²SCAN's with the quicker settings, which can be 0.1 eV or more off, over form A, which is the lowest. A form with no energy wasn't fully relaxed in DFT, and its shape may be a learned potential's.", "forms": {"A": {"energy, eV": 0.0, "form": "The guest is on a site of C, 0.07 Å from its centre. Site with no atom of its own within 0.7 Å: C (2.8 Å from the guest). An atom of C (2.8 Å from the guest) lies off the sites, or shares one. An atom of C (2.8 Å from the guest) lies off the sites, or shares one.", "guest's nearest atoms' distances, Å": {"W": [2.36, 2.36, 2.39, 2.4, 2.4, 2.4], "C": [2.81, 2.81, 2.87, 2.91, 2.91, 2.96, 2.96, 2.96, 2.96]}}, "B": {"energy, eV": 0.13, "form": "The guest is on a site of C, 0.19 Å from its centre. Site with no atom of its own within 0.7 Å: C (3.1 Å from the guest). An atom of C (2.4 Å from the guest) lies off the sites, or shares one. An atom of C (3.7 Å from the guest) lies off the sites, or shares one.", "guest's nearest atoms' distances, Å": {"W": [2.27, 2.27, 2.35, 2.35, 2.44, 2.44], "C": [2.39, 2.75, 2.84, 2.84, 2.84, 2.86]}}, "C": {"energy, eV": 0.0, "form": "The guest is on a site of C, 0.43 Å from its centre. An atom of C (2.3 Å from the guest) lies off the sites, or shares one.", "guest's nearest atoms' distances, Å": {"W": [2.16, 2.16, 2.51, 2.51, 2.51, 2.51], "C": [2.31, 2.64, 2.64]}}, "D": {"energy, eV": null, "form": "The guest lies 1.67 Å from the nearest site, which is one of W.", "guest's nearest atoms' distances, Å": {"W": [2.07, 2.07, 2.08], "C": [2.3, 2.3, 2.31, 2.31, 2.32, 2.33]}}}, "hops": [{"from": "A", "to": "B", "top, eV": null, "note": "No saddle was shown to join these forms. The path is a learned potential's or a straight one, which DFT checked only by single points."}, {"from": "B", "to": "C", "top, eV": null, "note": "No saddle was shown to join these forms. The path is a learned potential's or a straight one, which DFT checked only by single points."}, {"from": "C", "to": "D", "in which": "the guest moves 2.07 Å and an atom of C moves 1.83 Å", "top, eV": 2.98}, {"from": "D", "to": "C", "in which": "the guest moves 2.07 Å and an atom of C moves 1.83 Å", "top, eV": 2.98}, {"from": "C", "to": "B", "top, eV": null, "note": "No saddle was shown to join these forms. The path is a learned potential's or a straight one, which DFT checked only by single points."}, {"from": "B", "to": "A", "top, eV": null, "note": "No saddle was shown to join these forms. The path is a learned potential's or a straight one, which DFT checked only by single points."}]}, "notes_on_the_results": {"doubts": ["The fixed cell holds 0.31 eV of strain with the lowest interstitial, and in a larger one its energy would probably be lower by half of that or more.", "The fixed cell holds 0.36 eV of strain with the highest saddle, and in a larger one its energy would probably be lower by half of that or more."]}, "run_times": ["a perfect crystal, relaxed in r²SCAN in VASP, 4 runs (1 to 2 atoms): 68 to 289 s each on 32 vCPUs (AMD EPYC, Intel Xeon).", "a perfect crystal, relaxed in PBEsol in VASP, 3 runs (1 to 2 atoms): 49 to 114 s each on 32 vCPUs (AMD EPYC).", "a perfect crystal, relaxed in RPBE in VASP, 3 runs (1 to 2 atoms): 35 to 168 s each on 32 vCPUs (AMD EPYC, Intel Xeon).", "a perfect crystal, relaxed in r²SCAN+rVV10 in VASP, 3 runs (1 to 2 atoms): 68 to 114 s each on 32 vCPUs (AMD EPYC).", "a reference gas, relaxed in r²SCAN in VASP, with its vibrations (1 atoms): 55 s on 16 vCPUs (AMD EPYC).", "a reference gas, relaxed in PBEsol in VASP, with its vibrations (1 atoms): 25 s on 16 vCPUs (Intel Xeon).", "a reference gas, relaxed in RPBE in VASP, with its vibrations (1 atoms): 31 s on 16 vCPUs (AMD EPYC).", "a reference gas, relaxed in r²SCAN+rVV10 in VASP, with its vibrations (1 atoms): 80 s on 16 vCPUs (Intel Xeon).", "single points in r²SCAN and r²SCAN+rVV10 in VASP, with Bader charges by critic2, and r²SCAN's levels on the fine mesh, 5 runs (128 to 129 atoms): 3,180 to 7,794 s each on 32 vCPUs (AMD EPYC, Intel Xeon).", "a PBEsol single point in VASP, on the coarse mesh, 5 runs (128 to 129 atoms): 788 to 1,374 s each on 16 vCPUs (AMD EPYC, Intel Xeon).", "a RPBE single point in VASP, on the coarse mesh, 5 runs (128 to 129 atoms): 804 to 1,754 s each on 16 vCPUs (AMD EPYC, Intel Xeon).", "a search for forms and paths with the learned potential PET-OMat-S 1.0, which only proposes structures (129 atoms): 1,874 s on 8 vCPUs (AMD EPYC).", "a search for forms and paths with the learned potential PET-MAD-S 1.6, which only proposes structures (129 atoms): 2,833 s on 8 vCPUs (AMD EPYC).", "the choice of the next runs, with any further paths from the learned potential PET-OMat-S 1.0, 9 runs: 2 to 5 s each on 4 vCPUs (AMD EPYC, Intel Xeon).", "a r²SCAN single point in VASP, to screen a proposed structure, 44 runs (129 atoms): 568 to 2,063 s each on 16 vCPUs (AMD EPYC, Intel Xeon).", "a r²SCAN relaxation in VASP, with the guest's force constants, 5 runs (129 atoms): 1,905 to 4,958 s each on 32 vCPUs (AMD EPYC, Intel Xeon).", "a r²SCAN search for a saddle in VASP, with the guest's force constants and a descent to its ends, 2 runs (129 atoms): 1,534 to 14,481 s each on 32 vCPUs (AMD EPYC).", "PBEsol single points in VASP, with and without spin, 2 runs (129 atoms): 1,558 to 2,180 s each on 16 vCPUs (AMD EPYC)."]}